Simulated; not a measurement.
{"material": "P4₂/mnm TaO₂(100) on P-3m1 SrMg₂As₂(0001)", "family": "metals on semiconductors and insulators", "design": {"substrate": "SrMg2As2", "film": "TaO2", "fit": 1}, "method": "One abrupt interface between two stoichiometric slabs in vacuum, at 0 K, with the film strained to the substrate. Indices are on the axes of each space group's standard setting. Each crystal was relaxed beforehand in r²SCAN+rVV10 in VASP. The learned potential PET-MAD ranked its faces and endings, and with D3 chose the arrangement, and but for magnetic metals and some other magnets set the film's thinning and inner displacements and each slab's far face, which DFT holds as they are. r²SCAN+rVV10 in our DFT code (PAW, 480 eV, dipole correction) relaxed up to 6 Å on each side of the interface, and the same atoms of each slab alone, for up to three pairs of endings. The values are those of the pair with the highest work of separation less the cost of its two cuts, which is the potential's less what the bare slabs gain in DFT. Band edges are those of the unstrained bulk crystals in HSE06, plus any spin–orbit shift from r²SCAN in VASP, lined up by the atoms' potentials in each slab's middle, and followed to the interface along any field there.", "check_against_measurements": {"summary": "The barriers were compared with published measurements on 249 pairs, whatever face was measured and with a pair's two barriers related by its measured gap, and were 0.45 eV off for electrons and 0.53 for holes (root mean square), with the largest misses on wide gaps. Their differences between two substrates under one metal beat predicting none, though for electrons only narrowly without the gaps of over 5 eV, but those between two metals on one substrate didn't: they were 0.44 eV off against 0.38, though 70% of those measured at 0.2 eV or more had the right sign. The works were compared with those of 62 pairs, mostly from liquid drops on ceramics or glass and then raised by 28% (the median by which the solid metals' calculated surface energies exceed their liquids' measured surface tensions), and were 0.76 J/m² too high on average, most of all on nitrides, SiC and diamond, and their differences were worse than predicting none (1.04 against 0.54 J/m²). The dipole is unchecked. Where two metals' barriers were calculated to differ by 0.65 eV or more, the measured difference was typically a third of that, so a ranking of metals is the calculation's, and may not hold in real contacts. The 25 electron barriers that were calculated at 0.6 eV or less, with 1.5 eV or more for holes, were 0.5 eV too low on average. About a fifth of the library was added after this comparison: most of its magnets, ordered alloys and semimetals, every crystal of over 24 atoms, and those with Pr, Nd or a noble gas. Eleven electron barriers with those metals, seven of them Cr's, were then 0.77 eV off, or 0.43 without Cr on BN, which was 2.2 eV too low. Three more were stopped unfinished.", "properties": {"electron barrier": {"bar": "missed, with an error in a change of substrate of 0.63 eV, against a bar of 0.40 and 1.31 for predicting no change", "least_change_taken_as_resolved": "0.65 eV"}, "hole barrier": {"bar": "missed, with an error in a change of substrate of 0.80 eV, against a bar of 0.40 and 1.71 for predicting no change", "least_change_taken_as_resolved": "0.8 eV"}}, "failed": {"a barrier's change between two metals on one substrate": "an error of 0.44 eV, against a bar of 0.40 and 0.38 for predicting no change", "work of separation": "an error in a change of 1.04 J/m², against a bar of 0.45 and 0.54 for predicting no change"}}, "known_limit": "Against measurements of liquid metals on crystals with a gap, this method's works of separation did worse than predicting no change. They are those of ideal, clean faces, and can be many times the measured ones, above all on diamond, SiC and nitrides.", "warnings": ["Nothing tests how far the two crystals would react in time, or whether this interface could be grown. Other faces, endings or oxygen contents can give very different values."], "caution": "Some of these results are doubtful; see the notes after them.", "substrate": {"formula": "SrMg2As2", "space_group": "P-3m1", "lattice_lengths_A": [4.402, 4.402, 7.389], "face": "(0001)", "cells_in_the_ending": 1, "outer_planes_before_relaxing": "Mg, As at 0.8 Å, Sr at 2.7 Å", "on_the_relaxed_bare_face": "each element's outermost atom lies at a depth of 0.0 Å for Mg, 0.6 Å for As and 2.6 Å for Sr", "hse06_gap_eV": 1.86, "r2scan_rvv10_gap_without_spin_orbit_coupling_eV": 1.7, "spin_orbit_coupling_included": true, "bare_ionisation_energy_eV": 4.18, "bare_electron_affinity_eV": 2.33}, "film": {"formula": "TaO2", "space_group": "P4_2/mnm", "lattice_lengths_A": [4.948, 4.948, 2.853], "face": "(100)", "cells_in_the_ending": 1, "outer_planes_before_relaxing": "O, Ta at 1.1 Å, O at 2.1 Å, O at 2.5 Å", "on_the_relaxed_bare_face": "each element's outermost atom lies at a depth of 0.0 Å for O and 1.3 Å for Ta", "note": "The lattice lengths are the unstrained crystal's, and the bare levels the strained film's.", "bare_work_function_eV": 4.63}, "fit": "7 cells of TaO₂(100) on 6 of SrMg₂As₂(0001), with [012] along [1-100], in 100.7 Å² and 195 atoms; the film is strained by +1.0% and +0.9% in the plane and −1.2% along its normal", "values": {"electron_barrier_eV": 1.14, "hole_barrier_eV": 0.72, "work_of_separation_J_per_m2": 0.96, "shortest_distance_across_A": 1.97, "interface_dipole_eV": 1.16}, "standard_errors": {}, "definitions": {"electron_barrier_eV": "The substrate's conduction edge less the Fermi level.", "hole_barrier_eV": "The Fermi level less the substrate's valence edge.", "work_of_separation_J_per_m2": "The energy to part the interface into two relaxed slabs, with the film still strained.", "shortest_distance_across_A": "The shortest distance between an atom of the substrate and one of the film.", "interface_dipole_eV": "How far joining raises the film's levels against the substrate's, from where a common vacuum level puts them."}, "search": ["the learned potential PET-MAD, with D3's dispersion, relaxed 32 placings, and has a work of separation of 0.70 J/m² for this one", "SrMg₂As₂ ends, before relaxing and in one cell of its face, in Mg, As at 0.8 Å, Sr at 2.7 Å", "TaO₂ ends, before relaxing and in one cell of its face, in O, Ta at 1.1 Å, O at 2.1 Å, O at 2.5 Å"], "other_endings": [], "bonding": "shortest distance across 1.97 Å (O–Mg, the film's atom first); contacts within 1.17 times their covalent radii and 0.7 Å of both atoms' shortest: O–Mg 6.0 per nm² at 1.97–2.04 Å, Ta–As 3.0 per nm² at 2.80–3.07 Å", "structure": {"cell_A": [[0.0, 7.624, 0.0], [-13.206, 0.0, 0.0], [0.0, 0.0, 48.0]], "symbols": "Mg As Sr As Mg Mg As Sr As Mg Mg As Sr As Mg Mg As Sr As Mg Mg As Sr As Mg Mg As Sr As Mg Mg As Sr As Mg Mg As Sr As Mg Mg As Sr As Mg Mg As Sr As Mg Mg As Sr As Mg Mg As Sr As Mg Mg As Sr As Mg Mg As Sr As Mg Mg As Sr As Mg Mg As Sr As Mg Mg As Sr As Mg Mg As Sr As Mg O Ta O O Ta O O Ta O O Ta O O Ta O O Ta O O Ta O O Ta O O Ta O O Ta O O Ta O O Ta O O Ta O O Ta O O Ta O O Ta O O Ta O O Ta O O Ta O O Ta O O Ta O O Ta O O Ta O O Ta O O Ta O O Ta O O Ta O O Ta O O Ta O O Ta O O Ta O O Ta O O Ta O O Ta O O Ta O", "substrate_atoms": 90, "positions_from_the_learned_potential_A": [[-6.61, 1.27, 7.08], [-8.81, 2.54, 7.67], [-8.8, 0.0, 9.68], [-6.6, 1.27, 11.6], [-8.8, 2.54, 12.41], [-6.6, 1.27, 14.31], [-8.8, 2.54, 15.11], [-8.8, 7.62, 17.05], [-6.6, 1.27, 18.99], [-8.8, 2.54, 19.8], [-6.6, 1.27, 21.69], [-8.81, 2.54, 22.56], [-8.82, 0.03, 24.54], [-6.58, 1.3, 26.26], [-8.66, 2.11, 27.54], [-8.81, 5.09, 7.08], [-11.01, 6.36, 7.67], [-11.0, 3.82, 9.68], [-8.8, 5.08, 11.6], [-11.0, 6.35, 12.41], [-8.8, 5.08, 14.31], [-11.0, 6.35, 15.11], [-11.0, 3.81, 17.05], [-8.8, 5.08, 18.99], [-11.0, 6.35, 19.8], [-8.8, 5.08, 21.69], [-10.97, 6.34, 22.53], [-11.05, 3.77, 24.42], [-8.89, 4.95, 27.75], [-11.56, 5.96, 27.66], [-2.21, 1.27, 7.08], [-4.4, 2.54, 7.67], [-4.4, 0.0, 9.68], [-2.2, 1.27, 11.6], [-4.4, 2.54, 12.41], [-2.2, 1.27, 14.31], [-4.4, 2.54, 15.11], [-4.4, 0.0, 17.05], [-2.2, 1.27, 18.99], [-4.4, 2.54, 19.8], [-2.2, 1.27, 21.69], [-4.43, 2.55, 22.45], [-4.41, 0.03, 24.37], [-2.18, 1.34, 26.05], [-4.35, 2.64, 27.16], [-4.41, 5.09, 7.08], [-6.61, 6.36, 7.67], [-6.6, 3.82, 9.68], [-4.4, 5.08, 11.6], [-6.6, 6.35, 12.41], [-4.4, 5.08, 14.31], [-6.6, 6.35, 15.11], [-6.6, 3.81, 17.05], [-4.4, 5.08, 18.99], [-6.6, 6.35, 19.8], [-4.4, 5.08, 21.69], [-6.64, 6.35, 22.52], [-6.53, 3.81, 24.45], [-4.4, 5.16, 26.2], [-6.38, 6.53, 27.32], [-11.01, 1.27, 7.08], [-0.0, 2.54, 7.67], [-13.2, 0.0, 9.68], [-11.0, 1.27, 11.6], [-0.0, 2.54, 12.41], [-11.0, 1.27, 14.31], [-0.0, 2.54, 15.11], [0.0, 0.0, 17.05], [-11.0, 1.27, 18.99], [-0.0, 2.54, 19.8], [-11.0, 1.27, 21.69], [-13.18, 2.53, 22.47], [-13.17, 7.61, 24.41], [-11.02, 0.9, 26.82], [-0.01, 2.51, 27.0], [-0.0, 5.09, 7.08], [-2.2, 6.36, 7.67], [-2.2, 3.82, 9.68], [-0.0, 5.08, 11.6], [-2.2, 6.35, 12.41], [-0.0, 5.08, 14.31], [-2.2, 6.35, 15.11], [-2.2, 3.81, 17.05], [-0.0, 5.08, 18.99], [-2.2, 6.35, 19.8], [-0.0, 5.08, 21.69], [-2.2, 6.36, 22.45], [-2.26, 3.81, 24.33], [-0.06, 4.99, 26.02], [-2.19, 6.45, 26.84], [-8.15, 5.54, 40.92], [-6.91, 4.71, 39.68], [-10.69, 3.34, 38.93], [-7.96, 3.8, 38.38], [-9.75, 4.16, 37.31], [-9.66, 2.32, 36.32], [-8.69, 5.08, 35.94], [-6.94, 4.69, 34.87], [-10.83, 3.22, 33.84], [-7.91, 3.68, 33.46], [-9.62, 3.95, 32.4], [-9.74, 2.28, 31.26], [-8.72, 5.06, 31.02], [-6.99, 4.63, 29.94], [-12.15, 2.8, 28.72], [-6.27, 3.36, 40.92], [-5.02, 2.53, 39.68], [-8.8, 1.16, 38.93], [-6.07, 1.62, 38.38], [-7.86, 1.98, 37.31], [-7.78, 0.15, 36.32], [-6.8, 2.9, 35.94], [-5.05, 2.51, 34.87], [-8.98, 1.0, 33.82], [-6.14, 1.56, 33.38], [-7.98, 1.92, 32.36], [-7.81, 0.03, 31.47], [-6.97, 2.68, 30.79], [-5.07, 2.54, 30.28], [-9.04, 0.92, 29.13], [-10.04, 0.09, 40.92], [-8.8, 6.89, 39.68], [-12.57, 5.52, 38.93], [-9.85, 5.98, 38.38], [-11.64, 6.34, 37.31], [-11.55, 4.5, 36.32], [-10.57, 7.25, 35.94], [-8.82, 6.86, 34.87], [-12.65, 5.45, 33.85], [-9.85, 5.85, 33.4], [-11.48, 6.46, 32.5], [-11.37, 4.63, 31.52], [-10.61, 7.28, 30.81], [-8.69, 6.79, 29.91], [-12.81, 5.36, 29.25], [-0.61, 4.45, 40.92], [-12.57, 3.62, 39.68], [-3.14, 2.25, 38.93], [-0.41, 2.71, 38.38], [-2.2, 3.07, 37.31], [-2.12, 1.23, 36.32], [-1.14, 3.99, 35.94], [-12.6, 3.6, 34.87], [-3.29, 2.15, 33.86], [-0.44, 2.7, 33.47], [-2.18, 3.02, 32.49], [-2.29, 1.41, 31.33], [-1.29, 3.98, 30.91], [-12.55, 3.69, 30.34], [-3.82, 1.75, 28.98], [-11.93, 2.27, 40.92], [-10.68, 1.44, 39.68], [-1.25, 0.07, 38.93], [-11.73, 0.53, 38.38], [-0.32, 0.89, 37.31], [-0.23, 6.68, 36.32], [-12.46, 1.81, 35.94], [-10.71, 1.42, 34.87], [-1.42, 7.55, 33.81], [-11.88, 0.55, 33.39], [-0.49, 0.97, 32.39], [-0.05, 6.68, 31.56], [-12.59, 1.64, 30.88], [-10.91, 1.47, 29.72], [-2.0, 6.91, 28.78], [-2.49, 6.63, 40.92], [-1.25, 5.8, 39.68], [-5.03, 4.43, 38.93], [-2.3, 4.89, 38.38], [-4.09, 5.25, 37.31], [-4.0, 3.41, 36.32], [-3.03, 6.17, 35.94], [-1.28, 5.78, 34.87], [-5.13, 4.29, 33.89], [-2.38, 4.88, 33.41], [-4.26, 5.33, 32.48], [-4.0, 3.49, 31.52], [-3.19, 5.99, 30.89], [-1.23, 5.92, 30.28], [-5.59, 3.67, 28.84], [-4.38, 1.18, 40.92], [-3.14, 0.35, 39.68], [-6.91, 6.61, 38.93], [-4.19, 7.07, 38.38], [-5.98, 7.42, 37.31], [-5.89, 5.59, 36.32], [-4.91, 0.72, 35.94], [-3.16, 0.33, 34.87], [-7.07, 6.49, 33.89], [-4.23, 7.08, 33.49], [-6.01, 7.29, 32.43], [-5.99, 5.44, 31.44], [-4.99, 0.6, 30.94], [-3.14, 0.22, 30.12], [-6.79, 6.56, 29.26]], "relaxed_positions_A": [[-6.61, 1.27, 7.08], [-8.81, 2.54, 7.67], [-8.8, 0.0, 9.68], [-6.6, 1.27, 11.6], [-8.8, 2.54, 12.41], [-6.6, 1.27, 14.31], [-8.8, 2.54, 15.11], [-8.8, 7.62, 17.05], [-6.6, 1.27, 18.99], [-8.8, 2.54, 19.8], [-6.6, 1.27, 21.69], [-8.8, 2.56, 22.57], [-8.79, 0.14, 24.49], [-6.57, 1.3, 26.64], [-8.89, 2.19, 27.57], [-8.81, 5.09, 7.08], [-11.01, 6.36, 7.67], [-11.0, 3.82, 9.68], [-8.8, 5.08, 11.6], [-11.0, 6.35, 12.41], [-8.8, 5.08, 14.31], [-11.0, 6.35, 15.11], [-11.0, 3.81, 17.05], [-8.8, 5.08, 18.99], [-11.0, 6.35, 19.8], [-8.8, 5.08, 21.69], [-10.96, 6.34, 22.53], [-11.16, 3.72, 24.44], [-9.81, 4.49, 28.95], [-11.69, 6.32, 27.71], [-2.21, 1.27, 7.08], [-4.4, 2.54, 7.67], [-4.4, 0.0, 9.68], [-2.2, 1.27, 11.6], [-4.4, 2.54, 12.41], [-2.2, 1.27, 14.31], [-4.4, 2.54, 15.11], [-4.4, 0.0, 17.05], [-2.2, 1.27, 18.99], [-4.4, 2.54, 19.8], [-2.2, 1.27, 21.69], [-4.42, 2.54, 22.47], [-4.43, 0.0, 24.47], [-2.14, 1.33, 26.08], [-4.16, 2.57, 27.13], [-4.41, 5.09, 7.08], [-6.61, 6.36, 7.67], [-6.6, 3.82, 9.68], [-4.4, 5.08, 11.6], [-6.6, 6.35, 12.41], [-4.4, 5.08, 14.31], [-6.6, 6.35, 15.11], [-6.6, 3.81, 17.05], [-4.4, 5.08, 18.99], [-6.6, 6.35, 19.8], [-4.4, 5.08, 21.69], [-6.63, 6.34, 22.55], [-6.44, 3.74, 24.46], [-4.42, 5.14, 26.38], [-6.19, 6.46, 27.81], [-11.01, 1.27, 7.08], [-0.0, 2.54, 7.67], [-13.2, 0.0, 9.68], [-11.0, 1.27, 11.6], [0.0, 2.54, 12.41], [-11.0, 1.27, 14.31], [0.0, 2.54, 15.11], [0.0, 0.0, 17.05], [-11.0, 1.27, 18.99], [0.0, 2.54, 19.8], [-11.0, 1.27, 21.69], [-13.2, 2.54, 22.46], [-13.18, 7.59, 24.41], [-11.04, 1.08, 26.5], [-0.03, 2.54, 27.13], [-0.0, 5.09, 7.08], [-2.2, 6.36, 7.67], [-2.2, 3.82, 9.68], [0.0, 5.08, 11.6], [-2.2, 6.35, 12.41], [0.0, 5.08, 14.31], [-2.2, 6.35, 15.11], [-2.2, 3.81, 17.05], [0.0, 5.08, 18.99], [-2.2, 6.35, 19.8], [0.0, 5.08, 21.69], [-2.21, 6.36, 22.46], [-2.22, 3.85, 24.37], [-0.1, 5.03, 26.17], [-2.2, 6.51, 27.02], [-8.28, 6.13, 41.18], [-7.03, 5.3, 39.94], [-10.81, 3.93, 39.19], [-8.08, 4.39, 38.64], [-9.87, 4.75, 37.57], [-9.79, 2.91, 36.58], [-8.81, 5.67, 36.2], [-7.06, 5.27, 35.13], [-10.96, 3.79, 34.13], [-8.11, 4.28, 33.85], [-9.78, 4.56, 32.68], [-9.91, 2.78, 31.64], [-8.92, 5.97, 31.61], [-7.53, 4.92, 30.53], [-12.6, 2.84, 29.0], [-6.39, 3.95, 41.18], [-5.15, 3.12, 39.94], [-8.92, 1.75, 39.19], [-6.2, 2.21, 38.64], [-7.99, 2.57, 37.57], [-7.9, 0.73, 36.58], [-6.92, 3.49, 36.2], [-5.18, 3.1, 35.13], [-9.1, 1.58, 34.07], [-6.24, 2.12, 33.67], [-8.1, 2.62, 32.67], [-7.81, 0.77, 31.67], [-6.9, 3.11, 31.12], [-5.12, 3.11, 30.28], [-9.3, 1.36, 29.31], [-10.16, 0.68, 41.18], [-8.92, 7.47, 39.94], [-12.7, 6.11, 39.19], [-9.97, 6.57, 38.64], [-11.76, 6.92, 37.57], [-11.67, 5.09, 36.58], [-10.7, 7.84, 36.2], [-8.95, 7.45, 35.13], [-12.85, 6.02, 34.06], [-10.13, 6.51, 33.79], [-11.69, 6.96, 32.74], [-11.6, 5.16, 31.78], [-10.79, 7.84, 31.1], [-8.87, 7.52, 30.4], [-12.92, 6.04, 29.3], [-0.73, 5.04, 41.18], [-12.69, 4.21, 39.94], [-3.26, 2.84, 39.19], [-0.54, 3.3, 38.64], [-2.33, 3.66, 37.57], [-2.24, 1.82, 36.58], [-1.26, 4.58, 36.2], [-12.72, 4.19, 35.13], [-3.43, 2.72, 34.06], [-0.65, 3.38, 33.77], [-2.34, 3.62, 32.68], [-2.24, 1.84, 31.5], [-1.28, 4.53, 31.13], [-12.56, 4.31, 30.31], [-3.8, 2.32, 29.12], [-12.05, 2.86, 41.18], [-10.81, 2.03, 39.94], [-1.38, 0.66, 39.19], [-11.86, 1.12, 38.64], [-0.44, 1.48, 37.57], [-0.35, 7.27, 36.58], [-12.58, 2.4, 36.2], [-10.83, 2.01, 35.13], [-1.49, 8.17, 34.11], [-11.92, 1.04, 33.7], [-0.57, 1.64, 32.7], [-0.27, 7.4, 31.74], [-12.57, 2.45, 31.41], [-11.02, 2.18, 30.09], [-2.21, 7.27, 28.89], [-2.62, 7.22, 41.18], [-1.37, 6.39, 39.94], [-5.15, 5.02, 39.19], [-2.42, 5.48, 38.64], [-4.22, 5.84, 37.57], [-4.13, 4.0, 36.58], [-3.15, 6.75, 36.2], [-1.4, 6.36, 35.13], [-5.31, 4.85, 34.1], [-2.49, 5.45, 33.67], [-4.38, 5.86, 32.67], [-4.13, 4.0, 31.59], [-3.28, 6.54, 31.11], [-1.3, 6.45, 30.44], [-5.92, 4.5, 29.29], [-4.5, 1.77, 41.18], [-3.26, 0.94, 39.94], [-7.04, 7.2, 39.19], [-4.31, 7.66, 38.64], [-6.1, 8.01, 37.57], [-6.01, 6.18, 36.58], [-5.04, 1.31, 36.2], [-3.29, 0.92, 35.13], [-7.21, 7.07, 34.09], [-4.3, 7.61, 33.73], [-6.04, 7.85, 32.66], [-6.23, 6.0, 31.67], [-5.03, 1.17, 31.07], [-3.18, 0.71, 30.26], [-7.53, 6.65, 29.35]], "largest_force_eV_per_A": 0.026}, "notes_on_the_results": {"warnings": ["The joined cell has rearranged, moving an atom of As in SrMg₂As₂ by 2.8 Å and an atom of O in TaO₂ by 1.9 Å, and another search could end elsewhere."]}, "run_times": ["structure search with the learned potential PET-MAD and D3 (195 atoms): 400 s on 16 vCPUs (AMD EPYC).", "r²SCAN+rVV10 potentials and edges of a bulk crystal in our DFT code (5 atoms): 5 s on 16 vCPUs (AMD EPYC).", "HSE06 band edges of a bulk crystal in our DFT code (5 atoms): 12 s on 16 vCPUs (AMD EPYC).", "r²SCAN+rVV10 relaxation of a slab in our DFT code, 4 runs (90 to 195 atoms): 45 to 1,751 s each on 16 vCPUs (AMD EPYC).", "r²SCAN+rVV10 single point of a slab in our DFT code (195 atoms): 405 s on 60 vCPUs (Intel Xeon).", "r²SCAN+rVV10 single point of a slab in our DFT code, 2 runs (90 to 105 atoms): 122 to 131 s each on 16 vCPUs (AMD EPYC)."]}